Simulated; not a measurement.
{"series": "Diffusion of Cr in place of Ti, with one Ti vacancy, along grain boundaries of TiSi2 (C54)", "what_changes": "the boundary", "about": "These values are gathered from the members' own records, and the series may have further members that aren't given here. A pair of members is compared in the methods that have both. The methods disagree on it if two put it in opposite orders, each by more than any stated margin, and it's otherwise too close to tell if one is within that margin. Signs are counted likewise. A percentage is null where the mean size is within the margin. Agreement between methods doesn't show that they're right.", "quantities": [{"quantity": "migration barrier in the easiest direction, in eV", "methods_and_checks": ["r²SCAN forms and saddles in the DFT code, from a learned potential's search, with the other methods as single points on those structures, scaled to their own lattices. They're at 0 K, with one defect in a small periodic cell. Each migration barrier counts from the lowest state in its own cell, so a boundary that binds the mover can have a higher one than the crystal and still carry more. A migration barrier leaves out the cost of forming the defect. Antisites weren't sought beside a guest, while one of the host's own defects stands for any small group that was found with that atom less or more. Too few measurements could be compared to pass or fail our migration barriers in conducting compounds. The mean error of r²SCAN was 1.56 eV for 3 loosely measured activation energies of guests in films of TiN (205% of their size, with all of ours too high). Such measurements disagree widely, and a film may have open gaps between its grains."], "members": [{"member": "(011) twin boundary", "r²SCAN": 3.55, "PBEsol": 4.16, "RPBE": 3.6}, {"member": "(131) twin boundary", "note": "At the boundary a lone Ti vacancy's lowest route passes through antisites in r²SCAN. Those weren't sought systematically beside the guest, so the guest's barrier may be too high, and its values don't compare with that vacancy's.", "r²SCAN": 4.23, "PBEsol": 4.17, "RPBE": 3.88}, {"member": "(113) twin boundary", "note": "For Cr in place of Ti, with one Ti vacancy, at the boundary: its route along [1-10] passes a form with an atom on another element's site, and such routes weren't sought systematically. For Cr in place of Ti, with one Ti vacancy, at the boundary: its highest hop along [1-10] moves 4 atoms at once, by 7.5 Å in all, in a cell only 8.3 Å wide, so its barrier may depend on that width. At the boundary a lone Ti vacancy's lowest route passes through antisites in r²SCAN. Those weren't sought systematically beside the guest, so the guest's barrier may be too high, and its values don't compare with that vacancy's.", "r²SCAN": 3.08, "PBEsol": 3.24, "RPBE": 2.94}], "agreement": {"margin": 0.05, "PBEsol against r²SCAN": {"on_each_member's_sign": {"agree": 3, "disagree": 0}, "on_each_pair's_order": {"agree": 2, "disagree": 0, "too_close_to_tell": 1}, "mean_difference": 0.237, "mean_absolute_difference_as_percent_of_the_mean_size": 7.6, "mean_absolute_difference_in_changes_between_members_as_percent_of_their_mean_size": 58.3}, "RPBE against r²SCAN": {"on_each_member's_sign": {"agree": 3, "disagree": 0}, "on_each_pair's_order": {"agree": 3, "disagree": 0}, "mean_difference": -0.147, "mean_absolute_difference_as_percent_of_the_mean_size": 5.0, "mean_absolute_difference_in_changes_between_members_as_percent_of_their_mean_size": 34.8}}}, {"quantity": "segregation energy of the lowest state, in eV (negative where it's bound)", "methods_and_checks": ["r²SCAN forms and saddles in the DFT code, from a learned potential's search, with the other methods as single points on those structures, scaled to their own lattices. They're at 0 K, with one defect in a small periodic cell. Each migration barrier counts from the lowest state in its own cell, so a boundary that binds the mover can have a higher one than the crystal and still carry more. A migration barrier leaves out the cost of forming the defect. Antisites weren't sought beside a guest, while one of the host's own defects stands for any small group that was found with that atom less or more. Too few measurements could be compared to pass or fail our migration barriers in conducting compounds. The mean error of r²SCAN was 1.56 eV for 3 loosely measured activation energies of guests in films of TiN (205% of their size, with all of ours too high). Such measurements disagree widely, and a film may have open gaps between its grains. "], "members": [{"member": "(011) twin boundary", "r²SCAN": -0.46, "PBEsol": -0.35, "RPBE": -0.37}, {"member": "(131) twin boundary", "note": "At the boundary a lone Ti vacancy's lowest route passes through antisites in r²SCAN. Those weren't sought systematically beside the guest, so the guest's barrier may be too high, and its values don't compare with that vacancy's.", "r²SCAN": -1.3, "PBEsol": -1.22, "RPBE": -1.17}, {"member": "(113) twin boundary", "note": "For Cr in place of Ti, with one Ti vacancy, at the boundary: its route along [1-10] passes a form with an atom on another element's site, and such routes weren't sought systematically. For Cr in place of Ti, with one Ti vacancy, at the boundary: its highest hop along [1-10] moves 4 atoms at once, by 7.5 Å in all, in a cell only 8.3 Å wide, so its barrier may depend on that width. At the boundary a lone Ti vacancy's lowest route passes through antisites in r²SCAN. Those weren't sought systematically beside the guest, so the guest's barrier may be too high, and its values don't compare with that vacancy's.", "r²SCAN": -2.13, "PBEsol": -1.98, "RPBE": -1.87}], "agreement": {"margin": 0.05, "PBEsol against r²SCAN": {"on_each_member's_sign": {"agree": 3, "disagree": 0}, "on_each_pair's_order": {"agree": 3, "disagree": 0}, "mean_difference": 0.113, "mean_absolute_difference_as_percent_of_the_mean_size": 8.7, "mean_absolute_difference_in_changes_between_members_as_percent_of_their_mean_size": 4.2}, "RPBE against r²SCAN": {"on_each_member's_sign": {"agree": 3, "disagree": 0}, "on_each_pair's_order": {"agree": 3, "disagree": 0}, "mean_difference": 0.16, "mean_absolute_difference_as_percent_of_the_mean_size": 12.3, "mean_absolute_difference_in_changes_between_members_as_percent_of_their_mean_size": 10.2}}}, {"quantity": "migration barrier in the easiest direction less the perfect crystal's, in eV", "methods_and_checks": ["r²SCAN forms and saddles in the DFT code, from a learned potential's search, with the other methods as single points on those structures, scaled to their own lattices. They're at 0 K, with one defect in a small periodic cell. Each migration barrier counts from the lowest state in its own cell, so a boundary that binds the mover can have a higher one than the crystal and still carry more. A migration barrier leaves out the cost of forming the defect. Antisites weren't sought beside a guest, while one of the host's own defects stands for any small group that was found with that atom less or more. Too few measurements could be compared to pass or fail our migration barriers in conducting compounds. The mean error of r²SCAN was 1.56 eV for 3 loosely measured activation energies of guests in films of TiN (205% of their size, with all of ours too high). Such measurements disagree widely, and a film may have open gaps between its grains."], "members": [{"member": "(011) twin boundary", "r²SCAN": -0.5, "PBEsol": 0.11, "RPBE": -0.17}, {"member": "(131) twin boundary", "note": "At the boundary a lone Ti vacancy's lowest route passes through antisites in r²SCAN. Those weren't sought systematically beside the guest, so the guest's barrier may be too high, and its values don't compare with that vacancy's.", "r²SCAN": 0.18, "PBEsol": 0.12, "RPBE": 0.11}, {"member": "(113) twin boundary", "note": "For Cr in place of Ti, with one Ti vacancy, at the boundary: its route along [1-10] passes a form with an atom on another element's site, and such routes weren't sought systematically. For Cr in place of Ti, with one Ti vacancy, at the boundary: its highest hop along [1-10] moves 4 atoms at once, by 7.5 Å in all, in a cell only 8.3 Å wide, so its barrier may depend on that width. At the boundary a lone Ti vacancy's lowest route passes through antisites in r²SCAN. Those weren't sought systematically beside the guest, so the guest's barrier may be too high, and its values don't compare with that vacancy's.", "r²SCAN": -0.97, "PBEsol": -0.81, "RPBE": -0.84}], "agreement": {"margin": 0.05, "PBEsol against r²SCAN": {"on_each_member's_sign": {"agree": 2, "disagree": 1}, "on_each_pair's_order": {"agree": 2, "disagree": 0, "too_close_to_tell": 1}, "mean_difference": 0.237, "mean_absolute_difference_as_percent_of_the_mean_size": 50.3, "mean_absolute_difference_in_changes_between_members_as_percent_of_their_mean_size": 58.3}, "RPBE against r²SCAN": {"on_each_member's_sign": {"agree": 3, "disagree": 0}, "on_each_pair's_order": {"agree": 3, "disagree": 0}, "mean_difference": 0.13, "mean_absolute_difference_as_percent_of_the_mean_size": 32.1, "mean_absolute_difference_in_changes_between_members_as_percent_of_their_mean_size": 34.8}}}, {"quantity": "activation energy of that mover's dilute flux in the easiest direction less the perfect crystal's, in eV (with the segregation energy counted)", "methods_and_checks": ["r²SCAN forms and saddles in the DFT code, from a learned potential's search, with the other methods as single points on those structures, scaled to their own lattices. They're at 0 K, with one defect in a small periodic cell. Each migration barrier counts from the lowest state in its own cell, so a boundary that binds the mover can have a higher one than the crystal and still carry more. A migration barrier leaves out the cost of forming the defect. Antisites weren't sought beside a guest, while one of the host's own defects stands for any small group that was found with that atom less or more. Too few measurements could be compared to pass or fail our migration barriers in conducting compounds. The mean error of r²SCAN was 1.56 eV for 3 loosely measured activation energies of guests in films of TiN (205% of their size, with all of ours too high). Such measurements disagree widely, and a film may have open gaps between its grains. "], "members": [{"member": "(011) twin boundary", "r²SCAN": -0.95, "PBEsol": -0.25, "RPBE": -0.54}, {"member": "(131) twin boundary", "note": "At the boundary a lone Ti vacancy's lowest route passes through antisites in r²SCAN. Those weren't sought systematically beside the guest, so the guest's barrier may be too high, and its values don't compare with that vacancy's.", "r²SCAN": -1.12, "PBEsol": -1.1, "RPBE": -1.06}, {"member": "(113) twin boundary", "note": "For Cr in place of Ti, with one Ti vacancy, at the boundary: its route along [1-10] passes a form with an atom on another element's site, and such routes weren't sought systematically. For Cr in place of Ti, with one Ti vacancy, at the boundary: its highest hop along [1-10] moves 4 atoms at once, by 7.5 Å in all, in a cell only 8.3 Å wide, so its barrier may depend on that width. At the boundary a lone Ti vacancy's lowest route passes through antisites in r²SCAN. Those weren't sought systematically beside the guest, so the guest's barrier may be too high, and its values don't compare with that vacancy's.", "r²SCAN": -3.1, "PBEsol": -2.8, "RPBE": -2.71}], "agreement": {"margin": 0.05, "PBEsol against r²SCAN": {"on_each_member's_sign": {"agree": 3, "disagree": 0}, "on_each_pair's_order": {"agree": 3, "disagree": 0}, "mean_difference": 0.34, "mean_absolute_difference_as_percent_of_the_mean_size": 19.7, "mean_absolute_difference_in_changes_between_members_as_percent_of_their_mean_size": 31.6}, "RPBE against r²SCAN": {"on_each_member's_sign": {"agree": 3, "disagree": 0}, "on_each_pair's_order": {"agree": 3, "disagree": 0}, "mean_difference": 0.287, "mean_absolute_difference_as_percent_of_the_mean_size": 16.6, "mean_absolute_difference_in_changes_between_members_as_percent_of_their_mean_size": 16.3}}}]}